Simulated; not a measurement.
{"formula": "CaSF", "space_group": "I4/mmm", "property": "elastic stiffness", "method": {"name": "r²SCAN, from the stresses under strains of about 1% with the atoms relaxed, at 0 K", "program": "dft", "known_error": "In our tests of r²SCAN on semiconductors and insulators without moments, the bulk modulus was typically 6% from the measured one (167 crystals), and the shear modulus 4%, mostly too high (57)."}, "notes": ["The constants are the independent ones, in Voigt's notation, with x along a and y in the plane of a and b.", "The first three moduli are a polycrystal's, as Hill's means of Reuss's and Voigt's bounds, and they give the sound speeds and the Debye temperature. The hydrostatic bulk modulus is a single crystal's, in the limit of zero pressure. The minimum conductivity is Cahill's estimate of what vibrations alone would carry in the same solid fully disordered, at high temperature, and isn't the crystal's.", "An elastically stable crystal can still have unstable vibrations.", "The remaining notes are on the crystal's structure and ground state.", "The gap in r²SCAN is typically 20 to 30% too narrow, by our tests."], "caution": "Some of these results are doubtful; see the notes after them.", "values": {"bulk_modulus_GPa": 66.2, "shear_modulus_GPa": 20.4, "young_modulus_GPa": 55.4, "poisson_ratio": 0.36, "elastically_stable": true, "elastic_constants_GPa": {"C11": 128, "C12": 38.1, "C13": 31.2, "C33": 140, "C44": 5.1, "C66": 40.7}, "density_g_per_cm3": 2.85, "hydrostatic_bulk_modulus_GPa": 66.2, "bulk_modulus_bounds_GPa": [66.2, 66.2], "shear_modulus_bounds_GPa": [10.9, 29.8], "universal_anisotropy_index": 8.7, "bulk_over_shear_modulus": 3.25, "young_moduli_along_x_y_z_GPa": [113, 113, 128], "linear_compressibilities_along_x_y_z_per_TPa": [5.12, 5.12, 4.87], "longitudinal_sound_speed_km_per_s": 5.72, "transverse_sound_speed_km_per_s": 2.67, "mean_sound_speed_km_per_s": 3.01, "debye_temperature_K": 344, "minimum_lattice_thermal_conductivity_W_per_m_K": 0.91}, "structure": {"cell": {"a": 3.821, "c": 14.526}, "sites": [["Ca", "4e", 0, 0, 0.1565], ["S", "4e", 0, 0, 0.428], ["F", "4d", 0, 0.5, 0.25]], "relaxed_in": "r²SCAN", "starting_structure": "a guess, made by putting other elements into another crystal's structure, and relaxing or resizing it with learned potentials"}, "ground_state": {"method": "r²SCAN", "program": "dft", "energy_above_hull_meV_per_atom": 56, "magnetic_order": "none"}, "notes_on_the_results": {"notes": ["The crystal is so anisotropic that its polycrystal's shear modulus, and what follows from that, is only a rough guide.", "The remaining notes are on the crystal's structure and ground state.", "The crystal's relaxation began in space group C2/m with 6 atoms in the primitive cell, and ended within 0.03 Å of the higher symmetry of space group I4/mmm."]}, "run_times": {"this_property": ["r²SCAN relaxation in a fixed cell for the elastic constants, 5 runs (6 atoms, 192 k-points): from 12 s (1 step) to 21 s (4 steps) on 4 vCPUs (Intel Xeon), summing to 96 s.", "r²SCAN relaxation in a fixed cell for the elastic constants, 4 runs (6 atoms, 192 k-points): from 7 s (4 steps) to 11 s (5 steps) on 16 vCPUs (Intel Xeon), summing to 35 s.", "Together these used 16 vCPU-minutes."]}}